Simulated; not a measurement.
{"material": "Pm-3m CsCl(100) on P-4m2 InGaSb₂(001) [zincblende (100)]", "family": "junctions of semiconductors and insulators", "design": {"substrate": "InGaSb2", "film": "CsCl", "fit": 1}, "method": "One abrupt interface between two stoichiometric slabs in vacuum, at 0 K, with the film strained to the substrate. Indices are on the axes of each space group's standard setting. Each crystal was relaxed beforehand in r²SCAN+rVV10 in VASP. The learned potential PET-MAD ranked its faces and endings, and with D3 chose the arrangement, and but for magnetic metals and some other magnets set the film's thinning and inner displacements and each slab's far face, which DFT holds as they are. r²SCAN+rVV10 in our DFT code (PAW, 480 eV, dipole correction) relaxed up to 6 Å on each side of the interface, and the same atoms of each slab alone, for up to three pairs of endings. The values are those of the pair with the highest work of separation less the cost of its two cuts, which is the potential's less what the bare slabs gain in DFT. Band edges are those of the unstrained bulk crystals in HSE06, plus any spin–orbit shift from r²SCAN in VASP, lined up by the atoms' potentials in each slab's middle, and followed to the interface along any field there.", "check_against_measurements": {"summary": "The valence offsets were compared with published measurements on 103 pairs, whatever face was measured, and the conduction offsets on 40, many of them derived from measured gaps. They were 0.91 and 0.93 eV off (root mean square). Half of the valence offsets were within 0.38 eV, but 19 missed by over 1 eV, and the worst by 3.9 eV. Sorted afterwards, those with a face that is said to be made neutral by a partly filled plane, or with a warning of a field, did no better than predicting no change, and those with a gap of over 6 eV were about 1.2 eV off. The work and the dipole are unchecked. About a fifth of the library was added after this comparison: most of its magnets, ordered alloys and semimetals, every crystal of over 24 atoms, and those with Pr, Nd or a noble gas.", "properties": {"valence offset": {"bar": "missed, with a mean error in a change of 0.92 eV, against a bar of 0.35 and 1.76 for predicting no change", "least_change_taken_as_resolved": "0.95 eV"}, "conduction offset": {"bar": "missed, with a mean error in a change of 0.70 eV, against a bar of 0.35 and 1.42 for predicting no change", "least_change_taken_as_resolved": "0.95 eV"}}}, "warnings": ["Under this face, InGaSb₂'s ordered cell has planes with unlike shares of In and Ga, where a random alloy's are alike. So its bare levels and the values belong to this ordering and ending, and needn't be the alloy's.", "InGaSb₂ is a small ordered cell, which stands for a crystal whose mixed atoms are usually disordered. Its gap and band edges may differ from a random one's by a few tenths of an eV.", "Nothing tests how far the two crystals would react in time, or whether this interface could be grown. Other faces, endings or oxygen contents can give very different values."], "caution": "Some of these results are doubtful; see the notes after them.", "substrate": {"formula": "InGaSb2", "space_group": "P-4m2", "lattice_lengths_A": [4.445, 4.445, 6.388], "face": "(001)", "cells_in_the_ending": 2, "outer_planes_before_relaxing": "In, Sb₂ at 1.7 Å", "on_the_relaxed_bare_face": "each element's outermost atom lies at a depth of 0.0 Å for In, 0.3 Å for Sb and 1.9 Å for Ga", "hse06_gap_eV": 0.11, "r2scan_rvv10_gap_without_spin_orbit_coupling_eV": 0.06, "spin_orbit_coupling_included": true, "bare_ionisation_energy_eV": 4.11, "bare_electron_affinity_eV": 3.99}, "film": {"formula": "CsCl", "space_group": "Pm-3m", "lattice_lengths_A": [4.092, 4.092, 4.092], "face": "(100)", "cells_in_the_ending": 2, "outer_planes_before_relaxing": "Cl, Cs₂ at 2.0 Å", "on_the_relaxed_bare_face": "each element's outermost atom lies at a depth of 0.0 Å for Cs and 1.8 Å for Cl", "note": "The lattice lengths are the unstrained crystal's, and the bare levels the strained film's.", "hse06_gap_eV": 6.59, "r2scan_rvv10_gap_without_spin_orbit_coupling_eV": 5.82, "spin_orbit_coupling_included": true, "bare_ionisation_energy_eV": 6.84, "bare_electron_affinity_eV": 0.25}, "fit": "10 cells of CsCl(100) on 8 of InGaSb₂(001), with [031] along [110], in 158.0 Å² and 228 atoms; the film is strained by −2.9% and −2.9% in the plane and +1.7% along its normal", "values": {"valence_offset_eV": -4.34, "conduction_offset_eV": 2.13, "work_of_separation_J_per_m2": 0.23, "shortest_distance_across_A": 2.78, "interface_dipole_eV": -1.61, "alignment": "straddling (type I), with the lower conduction edge in InGaSb₂ and the higher valence edge in InGaSb₂"}, "standard_errors": {"work_of_separation_J_per_m2": 0.06, "valence_offset_eV": 1.94, "conduction_offset_eV": 1.94, "interface_dipole_eV": 0.66, "shortest_distance_across_A": 0.6}, "definitions": {"valence_offset_eV": "The film's valence edge less the substrate's.", "conduction_offset_eV": "The film's conduction edge less the substrate's.", "work_of_separation_J_per_m2": "The energy to part the interface into two relaxed slabs, with the film still strained.", "shortest_distance_across_A": "The shortest distance between an atom of the substrate and one of the film.", "interface_dipole_eV": "How far joining raises the film's levels against the substrate's, from where a common vacuum level puts them.", "standard_errors": "Rough allowances for tied endings, a field in a slab, charge in r²SCAN's bands or a semimetal's gap on the k-mesh. They aren't statistical, and leave out the method's own error."}, "search": ["the learned potential PET-MAD, with D3's dispersion, relaxed 32 placings of 4 pairs of endings, and has a work of separation of 0.20 J/m² for this one", "InGaSb₂(001) is made neutral by a partly filled outer plane, and ends, before relaxing and in 2 cells of its face, in In, Sb₂ at 1.7 Å", "CsCl(100) is made neutral by a partly filled outer plane, and ends, before relaxing and in 2 cells of its face, in Cl, Cs₂ at 2.0 Å", "InGaSb₂'s indices are on its ordered cell's axes, and its (001) is the (100) face of its parent zincblende"], "other_endings": ["in the same DFT with InGaSb₂ ending in Ga, Sb₂ at 1.5 Å and CsCl ending in Cs, Cl₂ at 2.0 Å, which ranks 0.02 J/m² behind: valence offset −0.47 eV, conduction offset +6.00 eV, dipole −0.29 eV and work of separation 0.11 J/m², with a bare ionisation energy of 4.36 eV for InGaSb₂, a bare ionisation energy of 4.54 eV for CsCl and Cs–Sb nearest across (its joined cell's furthest atom, of Ga, moved 1.45 Å; less sure, for charge in r²SCAN's own bands, a rearranged joined cell and a rearranged bare slab)", "in the same DFT with CsCl ending in Cs, Cl₂ at 2.0 Å, which ranks 0.05 J/m² behind: valence offset −0.84 eV, conduction offset +5.64 eV, dipole −0.40 eV and work of separation 0.12 J/m², with a bare ionisation energy of 4.54 eV for CsCl and Cs–In nearest across (its joined cell's furthest atom, of In, moved 1.54 Å; less sure, for a rearranged joined cell and a rearranged bare slab)", "another pair of endings ties with the first, in this ranking or in the potential's alone, so its values could have come first"], "bonding": "shortest distance across 2.78 Å (Cl–In, the film's atom first); contacts within 1.17 times their covalent radii and 0.7 Å of both atoms' shortest: Cl–In 1.3 per nm² at 2.78–2.79 Å, Cs–Sb 2.5 per nm² at 3.62–4.33 Å", "structure": {"cell_A": [[8.889, 8.889, 0.0], [-8.889, 8.889, 0.0], [0.0, 0.0, 60.48]], "symbols": "In Sb Sb Ga Ga Sb Sb In In Sb Sb Ga Ga Sb Sb In In Sb Sb Ga Ga Sb Sb In In Sb Sb Ga Ga Sb Sb In In Sb Sb Ga Ga Sb Sb In In Sb Sb Ga Ga Sb Sb In In Sb Sb Ga Ga Sb Sb In In Sb Sb Ga Ga Sb Sb In In Sb Sb Ga Ga Sb Sb In In Sb Sb Ga Ga Sb Sb In In Sb Sb Ga Ga Sb Sb In In Sb Sb Ga Ga Sb Sb In In Sb Sb Ga Ga Sb Sb In In Sb Sb Ga Ga Sb Sb In In Sb Sb Ga Ga Sb Sb In In Sb Sb Ga Ga Sb Sb In Cl Cs Cs Cl Cl Cs Cs Cl Cl Cs Cs Cl Cl Cs Cs Cl Cl Cs Cs Cl Cl Cs Cs Cl Cl Cs Cs Cl Cl Cs Cs Cl Cl Cs Cs Cl Cl Cs Cs Cl Cl Cs Cs Cl Cl Cs Cs Cl Cl Cs Cs Cl Cl Cs Cs Cl Cl Cs Cs Cl Cl Cs Cs Cl Cl Cs Cs Cl Cl Cs Cs Cl Cl Cs Cs Cl Cl Cs Cs Cl Cl Cs Cs Cl Cl Cs Cs Cl Cl Cs Cs Cl Cl Cs Cs Cl Cl Cs Cs Cl", "substrate_atoms": 128, "positions_from_the_learned_potential_A": [[-0.0, 0.01, 7.42], [-0.0, 6.23, 7.57], [-0.0, 2.68, 7.57], [-2.23, 6.67, 9.12], [-2.23, 2.23, 9.12], [2.25, 4.45, 10.64], [-2.24, 4.45, 10.64], [0.0, 0.0, 12.34], [0.0, 4.44, 12.34], [0.0, 6.67, 14.05], [0.0, 2.22, 14.05], [-2.22, 6.67, 15.54], [-2.22, 2.22, 15.54], [2.22, 4.44, 17.02], [-2.22, 4.44, 17.02], [0.0, 0.0, 18.73], [0.0, 4.44, 18.73], [0.0, 6.67, 20.44], [0.0, 2.22, 20.44], [-2.22, 6.67, 21.92], [-2.22, 2.22, 21.92], [2.22, 4.44, 23.41], [-2.22, 4.44, 23.41], [0.0, 0.0, 25.12], [0.0, 4.44, 25.12], [-0.01, 6.66, 26.84], [-0.01, 2.26, 26.76], [-2.23, 6.63, 28.4], [6.63, 11.12, 28.21], [2.63, 4.46, 29.88], [-2.72, 4.33, 29.84], [-0.06, 4.54, 30.36], [-4.45, 4.46, 7.42], [-4.45, 10.67, 7.57], [-4.45, 7.13, 7.57], [2.22, 2.23, 9.12], [-6.67, 6.67, 9.12], [-2.2, 8.89, 10.64], [-6.69, 8.9, 10.64], [-4.44, 4.44, 12.34], [-4.44, 8.89, 12.34], [-4.44, 11.11, 14.05], [-4.44, 6.67, 14.05], [2.22, 2.22, 15.54], [-6.67, 6.67, 15.54], [-2.22, 8.89, 17.02], [-6.67, 8.89, 17.02], [-4.44, 4.44, 18.73], [-4.44, 8.89, 18.73], [-4.44, 11.11, 20.44], [-4.44, 6.67, 20.44], [2.22, 2.22, 21.92], [-6.67, 6.67, 21.92], [-2.22, 8.89, 23.41], [-6.67, 8.89, 23.41], [-4.44, 4.44, 25.12], [-4.44, 8.89, 25.12], [-4.41, 11.09, 26.82], [-4.42, 6.69, 26.82], [2.22, 2.34, 28.24], [-6.65, 6.66, 28.32], [-1.83, 8.85, 30.01], [-7.14, 9.02, 29.66], [-4.54, 8.77, 30.37], [4.44, 4.46, 7.42], [4.44, 10.67, 7.57], [4.44, 7.13, 7.57], [2.22, 11.12, 9.12], [2.22, 6.67, 9.12], [6.69, 8.89, 10.64], [2.2, 8.9, 10.64], [4.44, 4.44, 12.34], [4.44, 8.89, 12.34], [4.44, 11.11, 14.05], [4.44, 6.67, 14.05], [2.22, 11.11, 15.54], [2.22, 6.67, 15.54], [6.67, 8.89, 17.02], [2.22, 8.89, 17.02], [4.44, 4.44, 18.73], [4.44, 8.89, 18.73], [4.44, 11.11, 20.44], [4.44, 6.67, 20.44], [2.22, 11.11, 21.92], [2.22, 6.67, 21.92], [6.67, 8.89, 23.41], [2.22, 8.89, 23.41], [4.44, 4.44, 25.12], [4.44, 8.89, 25.12], [4.37, 11.08, 26.8], [4.4, 6.68, 26.81], [2.2, 11.14, 28.43], [2.2, 6.68, 28.39], [7.19, 8.82, 29.55], [1.87, 8.89, 30.0], [4.59, 8.91, 30.28], [-0.0, 8.9, 7.42], [-0.0, 15.11, 7.57], [-0.0, 11.57, 7.57], [6.66, 6.67, 9.12], [-2.23, 11.12, 9.12], [2.25, 13.34, 10.64], [-2.24, 13.34, 10.64], [0.0, 8.89, 12.34], [0.0, 13.33, 12.34], [0.0, 15.56, 14.05], [-0.0, 11.11, 14.05], [-2.22, 15.56, 15.54], [-2.22, 11.11, 15.54], [2.22, 13.33, 17.02], [-2.22, 13.33, 17.02], [0.0, 8.89, 18.73], [0.0, 13.33, 18.73], [0.0, 15.56, 20.44], [-0.0, 11.11, 20.44], [-2.22, 15.56, 21.92], [-2.22, 11.11, 21.92], [2.22, 13.33, 23.41], [-2.22, 13.33, 23.41], [0.0, 8.89, 25.12], [0.0, 13.33, 25.12], [0.05, 15.51, 26.78], [-0.01, 11.12, 26.86], [-2.21, 15.44, 28.2], [-2.22, 11.09, 28.42], [2.67, 13.41, 29.94], [-2.68, 13.37, 29.88], [-0.0, 13.11, 30.39], [2.65, 7.61, 53.06], [-1.8, 12.06, 51.3], [-0.01, 8.51, 51.3], [2.64, 7.61, 49.15], [0.87, 11.17, 49.26], [-1.8, 12.06, 47.14], [-0.02, 8.5, 47.14], [2.65, 7.61, 45.06], [0.87, 11.17, 45.06], [-1.8, 12.06, 42.98], [-0.02, 8.5, 42.98], [2.65, 7.61, 40.9], [0.87, 11.17, 40.9], [-1.8, 12.06, 38.82], [-0.02, 8.5, 38.82], [2.54, 7.71, 36.49], [0.82, 11.24, 36.75], [-1.88, 12.14, 34.9], [-0.1, 8.64, 33.96], [0.44, 11.66, 32.65], [-0.9, 14.72, 53.06], [3.53, 10.28, 51.3], [5.32, 6.73, 51.3], [-0.91, 14.72, 49.15], [6.2, 9.39, 49.26], [3.54, 10.28, 47.14], [5.31, 6.73, 47.14], [-0.91, 14.73, 45.06], [6.2, 9.39, 45.06], [3.54, 10.28, 42.98], [5.31, 6.73, 42.98], [-0.91, 14.73, 40.9], [6.2, 9.39, 40.9], [3.54, 10.28, 38.82], [5.31, 6.73, 38.82], [-0.87, 14.83, 36.62], [6.09, 9.41, 36.73], [3.18, 10.48, 34.61], [5.31, 6.72, 34.75], [5.59, 9.42, 32.85], [0.87, 2.28, 53.06], [-3.58, 6.72, 51.3], [-1.79, 3.18, 51.3], [0.86, 2.28, 49.15], [-0.91, 5.84, 49.26], [-3.58, 6.73, 47.14], [-1.8, 3.17, 47.14], [0.87, 2.28, 45.06], [-0.91, 5.84, 45.06], [-3.58, 6.73, 42.98], [-1.8, 3.17, 42.98], [0.87, 2.28, 40.9], [-0.91, 5.84, 40.9], [-3.58, 6.73, 38.82], [-1.8, 3.17, 38.82], [0.82, 2.21, 36.62], [-0.84, 5.78, 36.76], [-3.28, 6.58, 34.74], [-1.83, 3.01, 34.68], [-0.58, 5.64, 32.79], [-2.68, 9.39, 53.06], [1.76, 4.94, 51.3], [-5.35, 10.29, 51.3], [-2.69, 9.39, 49.15], [-4.47, 12.95, 49.26], [1.76, 4.95, 47.14], [-5.35, 10.28, 47.14], [-2.69, 9.39, 45.06], [-4.47, 12.95, 45.06], [1.76, 4.95, 42.98], [-5.35, 10.28, 42.98], [-2.69, 9.39, 40.9], [-4.47, 12.95, 40.9], [1.76, 4.95, 38.82], [-5.35, 10.28, 38.82], [-2.6, 9.32, 36.6], [-4.48, 12.95, 36.91], [1.87, 4.88, 34.78], [-5.4, 10.15, 34.83], [-4.45, 12.73, 33.1], [4.43, 12.94, 53.06], [-0.02, 17.39, 51.3], [1.77, 13.84, 51.3], [4.42, 12.95, 49.15], [-6.24, 7.62, 49.26], [-0.02, 17.39, 47.14], [1.76, 13.84, 47.14], [4.42, 12.95, 45.06], [-6.24, 7.61, 45.06], [-0.02, 17.39, 42.98], [1.76, 13.84, 42.98], [4.42, 12.95, 40.9], [-6.24, 7.61, 40.9], [-0.02, 17.39, 38.82], [1.76, 13.84, 38.82], [4.41, 12.94, 36.6], [-6.14, 7.56, 36.78], [0.0, 17.42, 32.88], [1.8, 14.07, 34.64], [-5.54, 7.56, 32.71]], "relaxed_positions_A": [[-0.0, 0.01, 7.42], [-0.0, 6.23, 7.57], [-0.0, 2.68, 7.57], [-2.23, 6.67, 9.12], [-2.23, 2.23, 9.12], [2.25, 4.45, 10.64], [-2.24, 4.45, 10.64], [0.0, 0.0, 12.34], [0.0, 4.44, 12.34], [0.0, 6.67, 14.05], [0.0, 2.22, 14.05], [-2.22, 6.67, 15.54], [-2.22, 2.22, 15.54], [2.22, 4.44, 17.02], [-2.22, 4.44, 17.02], [0.0, 0.0, 18.73], [0.0, 4.44, 18.73], [0.0, 6.67, 20.44], [0.0, 2.22, 20.44], [-2.22, 6.67, 21.92], [-2.22, 2.22, 21.92], [2.22, 4.44, 23.41], [-2.22, 4.44, 23.41], [0.0, 0.0, 25.12], [0.0, 4.44, 25.12], [-0.02, 6.67, 26.85], [0.01, 2.26, 26.77], [-2.24, 6.64, 28.4], [6.63, 11.17, 28.17], [2.63, 4.49, 29.92], [-2.7, 4.33, 29.86], [-0.05, 4.54, 30.35], [-4.45, 4.46, 7.42], [-4.45, 10.67, 7.57], [-4.45, 7.13, 7.57], [2.22, 2.23, 9.12], [-6.67, 6.67, 9.12], [-2.2, 8.89, 10.64], [-6.69, 8.9, 10.64], [-4.44, 4.44, 12.34], [-4.44, 8.89, 12.34], [-4.44, 11.11, 14.05], [-4.44, 6.67, 14.05], [2.22, 2.22, 15.54], [-6.67, 6.67, 15.54], [-2.22, 8.89, 17.02], [-6.67, 8.89, 17.02], [-4.44, 4.44, 18.73], [-4.44, 8.89, 18.73], [-4.44, 11.11, 20.44], [-4.44, 6.67, 20.44], [2.22, 2.22, 21.92], [-6.67, 6.67, 21.92], [-2.22, 8.89, 23.41], [-6.67, 8.89, 23.41], [-4.44, 4.44, 25.12], [-4.44, 8.89, 25.12], [-4.4, 11.11, 26.83], [-4.42, 6.69, 26.83], [2.24, 2.38, 28.25], [-6.66, 6.69, 28.31], [-1.83, 8.84, 30.06], [-7.1, 9.05, 29.69], [-4.52, 8.78, 30.42], [4.44, 4.46, 7.42], [4.44, 10.67, 7.57], [4.44, 7.13, 7.57], [2.22, 11.12, 9.12], [2.22, 6.67, 9.12], [6.69, 8.89, 10.64], [2.2, 8.9, 10.64], [4.44, 4.44, 12.34], [4.44, 8.89, 12.34], [4.44, 11.11, 14.05], [4.44, 6.67, 14.05], [2.22, 11.11, 15.54], [2.22, 6.67, 15.54], [6.67, 8.89, 17.02], [2.22, 8.89, 17.02], [4.44, 4.44, 18.73], [4.44, 8.89, 18.73], [4.44, 11.11, 20.44], [4.44, 6.67, 20.44], [2.22, 11.11, 21.92], [2.22, 6.67, 21.92], [6.67, 8.89, 23.41], [2.22, 8.89, 23.41], [4.44, 4.44, 25.12], [4.44, 8.89, 25.12], [4.36, 11.1, 26.8], [4.39, 6.68, 26.81], [2.2, 11.15, 28.42], [2.19, 6.71, 28.39], [7.13, 8.87, 29.51], [1.86, 8.9, 30.05], [4.56, 8.92, 30.3], [-0.0, 8.9, 7.42], [-0.0, 15.11, 7.57], [-0.0, 11.57, 7.57], [6.66, 6.67, 9.12], [-2.23, 11.12, 9.12], [2.25, 13.34, 10.64], [-2.24, 13.34, 10.64], [0.0, 8.89, 12.34], [0.0, 13.33, 12.34], [0.0, 15.56, 14.05], [0.0, 11.11, 14.05], [-2.22, 15.56, 15.54], [-2.22, 11.11, 15.54], [2.22, 13.33, 17.02], [-2.22, 13.33, 17.02], [0.0, 8.89, 18.73], [0.0, 13.33, 18.73], [0.0, 15.56, 20.44], [0.0, 11.11, 20.44], [-2.22, 15.56, 21.92], [-2.22, 11.11, 21.92], [2.22, 13.33, 23.41], [-2.22, 13.33, 23.41], [0.0, 8.89, 25.12], [0.0, 13.33, 25.12], [0.04, 15.53, 26.78], [-0.01, 11.12, 26.87], [-2.21, 15.45, 28.21], [-2.22, 11.07, 28.43], [2.67, 13.44, 29.94], [-2.63, 13.38, 29.94], [0.03, 13.1, 30.38], [2.65, 7.58, 53.06], [-1.8, 12.02, 51.29], [-0.01, 8.48, 51.3], [2.64, 7.58, 49.14], [0.87, 11.14, 49.26], [-1.8, 12.03, 47.14], [-0.02, 8.47, 47.14], [2.65, 7.58, 45.06], [0.87, 11.14, 45.06], [-1.8, 12.03, 42.98], [-0.02, 8.47, 42.98], [2.65, 7.58, 40.9], [0.87, 11.14, 40.9], [-1.8, 12.03, 38.82], [-0.02, 8.47, 38.82], [2.56, 7.68, 36.57], [0.83, 11.19, 36.78], [-1.89, 12.05, 34.84], [-0.05, 8.63, 33.94], [0.55, 11.64, 32.69], [-0.9, 14.69, 53.06], [3.54, 10.25, 51.29], [5.32, 6.7, 51.3], [-0.91, 14.69, 49.14], [6.2, 9.36, 49.26], [3.54, 10.25, 47.14], [5.31, 6.69, 47.14], [-0.91, 14.7, 45.06], [6.2, 9.36, 45.06], [3.54, 10.25, 42.98], [5.31, 6.69, 42.98], [-0.91, 14.7, 40.9], [6.2, 9.36, 40.9], [3.54, 10.25, 38.82], [5.31, 6.69, 38.82], [-0.89, 14.75, 36.65], [6.11, 9.38, 36.8], [3.26, 10.42, 34.67], [5.31, 6.69, 34.77], [5.71, 9.38, 32.93], [0.87, 2.24, 53.06], [-3.58, 6.69, 51.29], [-1.79, 3.14, 51.3], [0.86, 2.25, 49.14], [-0.91, 5.81, 49.26], [-3.58, 6.69, 47.14], [-1.8, 3.14, 47.14], [0.87, 2.25, 45.06], [-0.91, 5.81, 45.06], [-3.58, 6.69, 42.98], [-1.8, 3.14, 42.98], [0.87, 2.25, 40.9], [-0.91, 5.81, 40.9], [-3.58, 6.69, 38.82], [-1.8, 3.14, 38.82], [0.86, 2.23, 36.73], [-0.86, 5.76, 36.81], [-3.29, 6.56, 34.73], [-1.71, 2.91, 34.68], [-0.62, 5.63, 32.84], [-2.68, 9.36, 53.06], [1.76, 4.91, 51.29], [-5.34, 10.26, 51.3], [-2.69, 9.36, 49.14], [-4.47, 12.92, 49.26], [1.76, 4.92, 47.14], [-5.35, 10.25, 47.14], [-2.69, 9.36, 45.06], [-4.46, 12.92, 45.06], [1.76, 4.92, 42.98], [-5.35, 10.25, 42.98], [-2.69, 9.36, 40.9], [-4.46, 12.92, 40.9], [1.76, 4.92, 38.82], [-5.35, 10.25, 38.82], [-2.63, 9.3, 36.6], [-4.47, 12.92, 36.92], [1.84, 4.89, 34.83], [-5.49, 10.11, 34.75], [-4.49, 12.76, 33.16], [4.43, 12.91, 53.06], [-0.02, 17.36, 51.29], [1.77, 13.81, 51.3], [4.42, 12.91, 49.14], [-6.24, 7.58, 49.26], [-0.02, 17.36, 47.14], [1.76, 13.81, 47.14], [4.43, 12.92, 45.06], [-6.24, 7.58, 45.06], [-0.02, 17.36, 42.98], [1.76, 13.81, 42.98], [4.43, 12.92, 40.9], [-6.24, 7.58, 40.9], [-0.02, 17.36, 38.82], [1.76, 13.81, 38.82], [4.45, 12.91, 36.63], [-6.16, 7.54, 36.83], [-0.13, 16.78, 32.59], [1.8, 14.01, 34.73], [-5.63, 7.44, 32.74]], "largest_force_eV_per_A": 0.056}, "notes_on_the_results": {"warnings": ["InGaSb₂'s bare levels, and so the dipole, are those of its partly filled plane, and may be far from a real surface's. So may the line-up, where the crystals hardly bond.", "r²SCAN inverts InGaSb₂'s bands, at least with spin–orbit coupling, so its shifts are those of its p and s levels at Γ, which were told apart once beforehand. Its edges are less sure for that.", "CsCl's bare levels, and so the dipole, are those of its partly filled plane, and may be far from a real surface's. So may the line-up, where the crystals hardly bond.", "The joined cell has rearranged, moving an atom of In in InGaSb₂ by 1.2 Å and an atom of Cs in CsCl by 2.2 Å, and another search could end elsewhere.", "The crystals have begun to react or mix, and the values include that. These atoms have lost at least half of their shortest bonds to their own crystal, and are bonded to the other: 1 Cs of CsCl (from Cl to Sb).", "Alone, the slab of InGaSb₂ has rearranged, moving an atom of In by 1.3 Å, much as in the joined cell. Its bare levels are that slab's, and the work is measured against it.", "Alone, the slab of CsCl has rearranged, moving an atom of Cs by 3.8 Å. Its bare levels are that slab's, and the work is measured against it."]}, "run_times": ["structure search with the learned potential PET-MAD and D3 (228 atoms): 474 s on 16 vCPUs (AMD EPYC).", "r²SCAN+rVV10 potentials and edges of a bulk crystal in our DFT code, 2 runs (2 to 4 atoms): 4 to 5 s each on 16 vCPUs (AMD EPYC).", "HSE06 band edges of a bulk crystal in our DFT code, 2 runs (2 to 4 atoms): 5 to 6 s each on 16 vCPUs (AMD EPYC).", "r²SCAN+rVV10 relaxation of a slab in our DFT code, 7 runs (100 to 228 atoms): 74 to 1,847 s each on 16 vCPUs (AMD EPYC).", "r²SCAN+rVV10 single point of a slab in our DFT code, 7 runs (100 to 228 atoms): 35 to 413 s each on 16 vCPUs (AMD EPYC, Intel Xeon)."]}